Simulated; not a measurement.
{"formula": "Fr4H2S", "space_group": "I-42d", "property": "orbital make-up of the electronic states", "method": {"name": "r²SCAN+rVV10, with Löwdin's projections of the states", "program": "our DFT code", "known_error": "In our tests on 61 crystals, our DFT code and VASP agreed within 0.05 eV on a centre and 1 point on a share nine times in ten, but another choice of orbitals often changes a share by 10 to 60% of itself, and typically moves a centre by 0.1 eV, or by 0.3 for an early metal's d and 0.7 for a metal's p."}, "notes": ["Our DFT code projects the states on free atoms' orbitals, made orthogonal by Löwdin's method, and our own script averages over energy, so counts and shares are approximate.", "A shell's centre is the mean energy of the middle 80% of its filled states, over all its element's atoms, and its marks are the means around their 10% and 90% points. Its count includes its share of the bonds, so a formally empty shell has one too.", "Energies are from the valence-band top, and states are counted down to −12 eV, or −17 for S 3p. A shell may have gaps between its marks, so its centre is a mean and needn't be a level. Weight in a distant band can pull a mark far out, and the centre too.", "The shares of the highest filled and the lowest empty state are means over any states that are degenerate with them. Those within 0.3 eV can differ, since a flatter band nearby can outweigh that state.", "The values leave out spin–orbit coupling.", "The remaining notes are on the crystal's structure and ground state.", "Nearly all the compounds of Fr from which the hull is built are copies of like elements' compounds, so a missing competing phase is likelier than usual.", "The gap in r²SCAN+rVV10 is typically 20 to 30% too narrow, by our tests."], "caution": "Some of these results are doubtful; see the notes after them.", "structure": {"cell": {"a": 10.275, "c": 9.839}, "sites": [["Fr", "16e", 0.0593, 0.1845, 0.3163], ["H", "8d", 0.3579, 0.25, 0.125], ["S", "4a", 0, 0, 0]], "relaxed_in": "r²SCAN+rVV10", "starting_structure": "a guess, made by putting other elements into another crystal's structure, with its cell estimated from like compounds, by learned potentials and a fit to DFT's volumes"}, "values": {"filled_shells": {"H 1s": {"electrons_per_atom": 1.6, "centre_eV": -0.81, "lower_mark_eV": -1.4, "upper_mark_eV": -0.3}, "S 3p": {"electrons_per_atom": 5.4, "centre_eV": -0.39, "lower_mark_eV": -1.1, "upper_mark_eV": -0.2}}, "shares_within_0.3_eV_of_the_valence_band_top_percent": {"S 3p": 77, "H 1s": 13, "the rest": 10}, "shares_within_0.3_eV_of_the_conduction_band_bottom_percent": {"H 1s": 3, "S 3p": 2, "the rest": 94}, "shares_of_the_highest_filled_state_percent": {"S 3p": 74, "H 1s": 18, "the rest": 8}, "shares_of_the_lowest_empty_state_percent": {"H 1s": 1, "S 3p": 1, "the rest": 98}}, "ground_state": {"method": "r²SCAN+rVV10", "program": "our DFT code", "energy_above_hull_meV_per_atom": 21, "magnetic_order": "none"}, "notes_on_the_results": {"notes": ["The rest of the states lies in shells that aren't named, such as most elements' outer s, or in no orbital, as between the atoms. At the conduction-band bottom it is so large that the named shells are a poor description. Most metals' empty p shells aren't projected on, so their neighbours' counts and shares take in part of that weight.", "The remaining notes are on the crystal's structure and ground state.", "The crystal's relaxation moved far from the starting structure."]}, "run_times": {"this_property": ["Our DFT code, r²SCAN+rVV10 single point with density of states (14 atoms, 4×4×4 k-mesh, 8×8×8 k-mesh for the density of states): 97 s on 16 vCPUs (Intel Xeon)."]}}